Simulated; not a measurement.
{"formula": "Ba3MgRhO6", "space_group": "R-3c", "property": "a calculation that gave no result", "of": {"calculation": "the phonons' Boltzmann equation", "settings": {"functional": "r2SCAN", "temperature": 300, "grain": 100}}, "method": {"name": "the phonons' Boltzmann equation, for the crystal as relaxed in r²SCAN", "program": "dft"}, "notes": ["The remaining notes are on the crystal's structure and ground state.", "r²SCAN can choose the wrong magnetic order, or give one to a crystal that really has none."], "caution": "Some of these results are doubtful; see the notes after them.", "structure": {"cell": {"a": 10.175, "c": 11.232}, "sites": [["Ba", "18e", 0.3642, 0, 0.25], ["Mg", "6a", 0, 0, 0.25], ["Rh", "6b", 0, 0, 0], ["O", "36f", 0.0184, 0.1623, 0.3853]], "relaxed_in": "r²SCAN", "starting_structure": "a guess, made by putting other elements into another crystal's structure, and relaxing or resizing it with learned potentials"}, "ground_state": {"method": "r²SCAN", "program": "dft", "energy_above_hull_meV_per_atom": 0, "magnetic_order": "ferromagnetic", "kind_of_order_is_decided_in_this_method": false}, "notes_on_the_results": {"notes": ["The conductivity isn't settled, since the fitted force constants miss the cubic forces by 47.0%, where the limit is 25%. That is a failure of the fit, which in a magnet or a metal can come of the electrons changing their state as the atoms move.", "The remaining notes are on the crystal's structure and ground state.", "The magnetic order is undecided, since the lowest states are too close to rank with confidence.", "A distortion to a lower symmetry strains the crystal by up to 1.1% and shifts atoms by up to 0.04 Å, which is averaged out in the structure that is given.", "Without a U, the gap in r²SCAN of a compound with moments on an open d shell can be several times too narrow.", "The ground state leaves out spin–orbit coupling, which is strong on Rh, and can change or remove the moments, and with them the order and any gap."]}, "run_times": {"this_calculation": ["Drawing of randomly displaced supercells: 3 s on 4 vCPUs (AMD EPYC).", "r²SCAN single point, 68 runs (spin-polarised): from 82 s (66 atoms, 18 k-points) to 26 min (110 atoms, 36 k-points) on 16 vCPUs (AMD EPYC), summing to 5.0 h.", "phono3py, harmonic phonons, after a fit of force constants to given forces (22 atoms, 375 q-points): 57 s on 16 vCPUs (AMD EPYC).", "Together these used 80 vCPU-hours."]}}